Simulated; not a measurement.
{"reaction": "ZnH(C2H5) + H2 → ZnH2 + C2H6", "what": "Hydrogenolysis in the gas: one H of H2 takes the place of C2H5 on Zn, and that leaves with the other.", "about": "One reaction of two uncharged molecules in the gas. The first is a precursor for atomic layer or chemical vapour deposition, a fragment of one or the product of its earlier exchanges, and the other a co-reactant, etchant, by-product or radical that it may meet. Such reactions run where doses overlap, and are only analogues of those on a surface. The reaction was listed by rule, so the same pair may react faster in another way, and its molecules may never have been made. Each is taken as a monomer, though some, such as BH3 and many of Al's, dimerise. Formulas show which atoms are joined, and no multiple bonds.", "method": {"program": "PySCF 2.15.1, in Gaussian basis sets with density fitting. Elements beyond Kr have scalar-relativistic core potentials, and lighter ones no relativity.", "search": "The learned potential OrbMol-v2 searched each molecule's shapes, conformers and spins. It sought the path from random guesses with the bonds half made, and by drawing the free molecules together, and followed each saddle down on both sides. Isomers of one complex are taken to interconvert freely.", "structures": "The lowest few forms of each molecule and the lowest path's saddles were relaxed in ωB97X-D3(BJ), in def2-TZVP with def2-SVP on C and H. So were that path's intermediates, and the reactants' complex and the deepest one where the potential binds them by over 34 kJ/mol, in one whole spin. That functional also gave the harmonic vibrations (by finite differences), the dipoles, the Mayer bond orders and the Hirshfeld charges, whose free atoms are spherical, spin-restricted Hartree–Fock ones.", "energies": "Single points on those structures in def2-TZVPD, with no counterpoise correction. ωB97M-V is the main method, and each molecule has the spin that is lowest in it. Open shells are unrestricted, and so is a singlet saddle, pair's complex or molecule with a partly filled d shell, where ωB97X-D3(BJ) finds that lower. Those states were tested for stability only in that functional, from which the others start. The d⁰ molecules of Cr, Ru and Os were tested too, unless a doubt says otherwise, but are taken as open shells only where all four functionals prefer that by 8 kJ/mol or more, since exact exchange favours it. Other singlet molecules are restricted and untested. r²SCAN has no exact exchange, and usually puts barriers too low. Spin–orbit coupling is left out, but for the levels of free O, OH and halogen atoms, which are from separate first-order PBE0 runs in our DFT code.", "CCSD(T)": "On restricted Hartree–Fock orbitals with a frozen core, in def2-TZVPP, plus MP2's change on going to def2-QZVPP. It isn't extrapolated to a complete basis. Transition metals' outer s and p shells, and the d shells of Ga to Br and In to I, are correlated in these valence bases with no counterpoise correction, which overbinds their saddles and complexes (by up to 26 kJ/mol, or 39%, in a few tests in MP2).", "thermal_terms": "Ideal gases at 1 bar, of rigid rotors with unscaled harmonic vibrations, each in one conformer. The entropy of modes under about 100 cm⁻¹ is damped by Grimme's formula. All the methods share these terms.", "rates": "Transition-state theory from the free reactants over each saddle, with Eckart's tunnelling. That is in series with their meeting, as hard spheres 5 Å across, and with the products' parting, by detailed balance with such a meeting (or for a single product, with its falling apart at kT/h). They're forward rates, in the limit of high pressure, with any complex in a steady state. An error of 10 kJ/mol changes one eightfold at 300 °C. The shared entropies' error can be tenfold too, and isn't in the spread."}, "known_errors": ["Against measurements on small molecules, ωB97M-V missed three of our five marks. Its reaction enthalpies are off by 7 kJ/mol on average (8%) in 27 cases with no transition metal, which passed, and by 20 (24%) in 14 with one, which missed. Its 16 rates of abstraction are off threefold on average, which passed. Its 12 other rates are off twentyfold, and their changes between like cases by 106%, which missed. The worst are its only two of transition metals: Ti(NMe2)4 with NH3 is ten million times too slow, for no known reason, and Fe(CO)4 with H2, which changes spin, 20,000 times too fast. Its 20 activation energies are off by 7 kJ/mol (42%), which missed. In that order CCSD(T), which lacks that Ti case, is off by 6%, 16%, elevenfold, eightfold and 21%. Four more cases have no calculated rate. Nearly all the rates are of silanes and germanes, and none is of Mo, W, Ru, Rh or Ir, nor of an exchange between centres, a silylation, an addition to an oxo or a transfer of O.", "In 47 random cases with a rate, most of them small, a separate search from other random starts gave one over ten times higher in 1 (2%), by 300,000 times, and over ten times lower in 2.", "DFT refines only the potential's lowest saddle for a stage, unless that fails. "], "molecules": {"ZnH(C2H5)": {"spin": "singlet", "reacting_bonds": ["Zn–C 1.95 Å, order 0.98"], "charges_e": ["Zn +0.41"], "dipole_D": 0.54, "symmetry_number": 1}, "H2": {"spin": "singlet", "reacting_bonds": ["H–H 0.76 Å, order 1.00"], "dipole_D": 0.0, "symmetry_number": 2}, "ZnH2": {"spin": "singlet", "reacting_bonds": ["Zn–H 1.54 Å, order 0.96"], "charges_e": ["Zn +0.35"], "dipole_D": 0.0, "symmetry_number": 2}, "C2H6": {"spin": "singlet", "reacting_bonds": ["H–C 1.10 Å, order 0.98"], "dipole_D": 0.0, "symmetry_number": 6}}, "reaction_enthalpy_at_298_K_kJ_mol": {"ωB97M-V": -41.7, "PW6B95-D3(BJ)": -40.5, "PBE0-D3(BJ)": -40.2, "r²SCAN-D4": -37.0, "CCSD(T)": -30.3, "range": "11.4 kJ/mol, 30% of their mean size", "signs": "agree"}, "of_which_zero_point_kJ_mol": 15.1, "reaction_entropy_at_298_K_J_mol_K": 0.5, "ωB97M-V_reaction_free_energy_at_1_bar_kJ_mol": {"100 °C": -41.7, "200 °C": -41.2, "300 °C": -40.3, "400 °C": -39.2}, "paths": [{"whole_spin": "singlet", "tries": 216, "path": "The lowest found. A lower one may exist.", "stages": [{"saddle_between": "the reactants' complex and the products' complex, by descents in DFT", "imaginary_mode_cm-1": "1587i", "enthalpy_over_the_free_reactants_at_298_K_kJ_mol": {"ωB97M-V": 164.3, "PW6B95-D3(BJ)": 163.6, "PBE0-D3(BJ)": 149.3, "r²SCAN-D4": 144.8, "CCSD(T)": 162.0, "range": "19.5 kJ/mol, 12% of their mean size", "signs": "agree"}, "of_which_zero_point_kJ_mol": 6.8, "entropy_at_298_K_J_mol_K": -105.0, "parting": ["Zn–C 2.17 Å, order 0.55", "H–H 1.09 Å, order 0.36"], "forming": ["Zn–H 1.78 Å, order 0.49", "H–C 1.53 Å, order 0.26"], "other_bonds_between_the_two": ["Zn–H 1.63 Å, order 0.34"], "charge_on_the_first_reactants_atoms_e": 0.08, "structure_Å": "Zn 0.00 0.00 0.00; C 1.70 1.15 -0.69; H 1.78 2.25 -0.69; H 1.64 0.88 -1.76; C 2.93 0.53 -0.01; H 2.92 0.71 1.08; H 2.97 -0.56 -0.16; H 3.88 0.95 -0.39; H -0.62 -1.38 -0.15; H -0.28 1.49 0.95; H 0.57 1.50 0.26"}]}], "rates": {"°C": [100, 200, 300, 400], "log10_rate_constant_cm3_per_molecule_and_s": {"ωB97M-V": [-33.9, -29.4, -26.3, -24.1], "PW6B95-D3(BJ)": [-33.8, -29.3, -26.3, -24.1], "PBE0-D3(BJ)": [-31.8, -27.7, -25.0, -23.0], "r²SCAN-D4": [-31.2, -27.3, -24.6, -22.6], "CCSD(T)": [-33.6, -29.1, -26.1, -24.0], "range": [2.7, 2.1, 1.7, 1.5]}, "ωB97M-V_log10_chance_per_collision": [-25.1, -20.7, -17.6, -15.5], "ωB97M-V_limited_at_300_°C_by": "a saddle", "ωB97M-V_tunnelling_factor_at_the_highest_saddle": [11.0, 3.3, 2.1, 1.7]}, "run_times": ["search over shapes, conformers and spins, with the learned potential OrbMol-v2, 4 runs (2 to 9 atoms): 9 to 17 s each on 4 vCPUs (AMD EPYC, Intel Xeon).", "ωB97X-D3(BJ) relaxations and vibrations, and single points in four functionals, in PySCF, 4 runs (2 to 9 atoms): 8 to 127 s each on 4 vCPUs (AMD EPYC).", "search for a reaction's path, with the learned potential OrbMol-v2, 2 runs (11 atoms): 191 to 459 s each on 16 vCPUs (AMD EPYC).", "ωB97X-D3(BJ) saddle search and vibrations, and single points in four functionals, in PySCF (11 atoms): 524 s on 4 vCPUs (Intel Xeon).", "CCSD(T) in a triple-zeta basis, and MP2 in that and a quadruple-zeta one, in PySCF, 2 runs (9 to 11 atoms): 245 to 517 s each on 8 vCPUs (AMD EPYC).", "CCSD(T) in a triple-zeta basis, and MP2 in that and a quadruple-zeta one, in PySCF, 3 runs (2 to 8 atoms): 4 to 38 s each on 4 vCPUs (AMD EPYC, Intel Xeon)."]}